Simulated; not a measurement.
{"formula": "Sr2PdGa10", "space_group": "I4/mmm", "property": "Bader charges", "method": {"name": "r²SCAN, with Bader's analysis of the density", "program": "our DFT code", "known_error": "In our tests on over 100 crystals, our DFT code's and VASP's mean charges of an element differed by 0.01 e in the median, and by about 0.3 e at most, in perchlorates, where our DFT code's match a calculation with all the electrons."}, "notes": ["Sites are numbered by element in the order of the structure's list, and are given only where an element's atoms differ by 0.05 e or more.", "A Bader charge is not an oxidation state: in a salt it's usually smaller, and in an alloy it also counts how the atoms share the space.", "Our own script averages the atoms' charges, and gives any maximum of the density on a bond between two like atoms of a non-metal or metalloid to those atoms.", "Electrons between the atoms, as in an electride, count as an atom's unless the density has a maximum there."], "values": {"mean_charges_e": {"Sr": 1.37, "Pd": -0.93, "Ga": -0.18}, "charges_of_unlike_sites_e": {"Ga1": -0.22, "Ga2": -0.44, "Ga3": -0.49, "Ga4": 0.12}, "mean_basin_volumes_Å3": {"Sr": 19.2, "Pd": 20.3, "Ga": 20.1}}, "structure": {"cell": {"a": 4.402, "c": 26.82}, "sites": [["Sr", "4e", 0, 0, 0.1476], ["Pd", "2a", 0, 0, 0], ["Ga", "4d", 0, 0.5, 0.25], ["Ga", "4e", 0, 0, 0.3032], ["Ga", "4e", 0, 0, 0.3965], ["Ga", "8g", 0, 0.5, 0.0504]], "relaxed_in": "r²SCAN", "starting_structure": "a guess, made by putting other elements into another crystal's structure, and relaxing or resizing it with learned potentials"}, "ground_state": {"method": "r²SCAN", "program": "our DFT code", "energy_above_hull_meV_per_atom": 0, "magnetic_order": "none"}, "run_times": {"this_property": ["Our DFT code, r²SCAN single point with Bader charges (13 atoms, 400 k-points): 39 s on 4 vCPUs (AMD EPYC)."]}}